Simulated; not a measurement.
{"series": "Local modes of an atom on a site of Al in α-Al₂O₃", "what_changes": "the atom, with its charge", "about": "These values are gathered from the members' own records, and the series may have further members that aren't given here. A pair of members is compared in the methods that have both. The methods disagree on it if two put it in opposite orders, each by more than any stated margin, and it's otherwise too close to tell if one is within that margin. Signs are counted likewise. A percentage is null where the mean size is within the margin. Agreement between methods doesn't show that they're right.", "quantities": [{"quantity": "the harmonic wavenumber of the highest local vibrational mode of the defect's light atoms and their neighbours, in cm⁻¹", "methods_and_checks": ["Plane-wave PAW DFT in VASP, by finite displacements, in cells of 64 to 224 sites. Each method relaxes the defect itself, on one fixed lattice. A mode counts as local only outside the host's phonon bands, so a defect with none may still vibrate faster than one whose mode lies in a gap between them. Another method's value is for the mode that is highest in r²SCAN, though it may not be that method's own highest. It's r²SCAN's value times their ratio, which may be from a smaller cell or fewer k-points. A small v is a vacancy. For modes of heavier atoms, r²SCAN passed a check against 45 measured lines in semiconductors, with none in an oxide. It found no mode for one. Its harmonic values of the rest were 2.0% off on average and 9% at worst, and its changes between defects in one host were 8% off, with the right sign in 269 of the 270 that were over 3%. HSE06 was about 2% off, and PBEsol and RPBE 3 to 4% too low."], "members": [{"member": "Li_Al(-2)", "note": "In r²SCAN no such mode was found."}, {"member": "Be_Al(+1)", "note": "In r²SCAN it lies 5% above the host's phonon bands, but so near them that the longest longitudinal optical waves, which the cell lacks, may reach it. The light atom with the largest share is Be (58%), which is nearest to O at 1.59 Å and O at 1.59 Å.", "r²SCAN": 917.0, "HSE06": 940.0, "PBEsol": 897.0, "RPBE": 912.0}, {"member": "Be_Al(+2)", "note": "In r²SCAN it lies 4% above the host's phonon bands, but so near them that the longest longitudinal optical waves, which the cell lacks, may reach it. The light atom with the largest share is Be (60%), which is nearest to O at 1.58 Å and O at 1.58 Å. Its spin is undecided.", "r²SCAN": 914.0, "HSE06": 932.0, "PBEsol": 898.0, "RPBE": 912.0}, {"member": "Be_Al(-1)", "note": "In r²SCAN no such mode was found."}, {"member": "Be_Al(0)", "note": "In r²SCAN it lies 2% above the host's phonon bands, but so near them that the longest longitudinal optical waves, which the cell lacks, may reach it. The light atom with the largest share is Be (51%), which is nearest to O at 1.59 Å and O at 1.61 Å. A small gap between its levels may soften it.", "r²SCAN": 899.0, "HSE06": 922.0}, {"member": "C_Al(+1)", "note": "In r²SCAN it lies 59% above the host's phonon bands. The light atom with the largest share is C (75%), which is nearest to O at 1.30 Å and O at 1.30 Å.", "r²SCAN": 1398.0, "HSE06": 1440.0, "PBEsol": 1389.0, "RPBE": 1373.0}, {"member": "C_Al(+3)", "note": "In r²SCAN it lies 60% above the host's phonon bands. The light atom with the largest share is C (75%), which is nearest to O at 1.30 Å and O at 1.30 Å.", "r²SCAN": 1402.0, "HSE06": 1450.0, "PBEsol": 1387.0, "RPBE": 1373.0}, {"member": "C_Al(-1)", "note": "In r²SCAN it lies 11% above the host's phonon bands. The light atom with the largest share is C (74%), which is nearest to O at 1.50 Å and O at 1.50 Å.", "r²SCAN": 976.0, "HSE06": 1008.0, "PBEsol": 942.0, "RPBE": 948.0}, {"member": "C_Al(0)", "note": "In r²SCAN it lies 21% above the host's phonon bands. The light atom with the largest share is C (70%), which is nearest to O at 1.41 Å and O at 1.41 Å.", "r²SCAN": 1063.0, "HSE06": 1118.0, "PBEsol": 1073.0, "RPBE": 1054.0}, {"member": "Na_Al(+1)", "note": "In r²SCAN no such mode was found. Its spin is undecided. A small gap between its levels may soften it."}, {"member": "Na_Al(-2)", "note": "In r²SCAN no such mode was found."}, {"member": "Mg_Al(-1)", "note": "In r²SCAN no such mode was found."}, {"member": "Si_Al(+1)", "note": "In r²SCAN no such mode was found."}, {"member": "Si_Al(-1)", "note": "In r²SCAN no such mode was found."}, {"member": "P_Al(+2)", "note": "In r²SCAN no such mode was found."}, {"member": "P_Al(-1)", "note": "In r²SCAN no such mode was found."}, {"member": "P_Al(-2)", "note": "In r²SCAN no such mode was found."}, {"member": "P_Al(-4)", "note": "In r²SCAN no such mode was found."}, {"member": "P_Al(0)", "note": "In r²SCAN no such mode was found."}], "agreement": {"margin": 10.0, "all methods": {"on_each_member's_sign": {"agree": 7, "disagree": 0}, "on_each_pair's_order": {"agree": 18, "disagree": 0, "too_close_to_tell": 3}}, "HSE06 against r²SCAN": {"on_each_member's_sign": {"agree": 7, "disagree": 0}, "on_each_pair's_order": {"agree": 18, "disagree": 0, "too_close_to_tell": 3}, "mean_difference": 34.4, "mean_absolute_difference_as_percent_of_the_mean_size": 3.2, "mean_absolute_difference_in_changes_between_members_as_percent_of_their_mean_size": 6.9}, "PBEsol against r²SCAN": {"on_each_member's_sign": {"agree": 6, "disagree": 0}, "on_each_pair's_order": {"agree": 13, "disagree": 0, "too_close_to_tell": 2}, "mean_difference": -14.0, "mean_absolute_difference_as_percent_of_the_mean_size": 1.6, "mean_absolute_difference_in_changes_between_members_as_percent_of_their_mean_size": 6.4}, "RPBE against r²SCAN": {"on_each_member's_sign": {"agree": 6, "disagree": 0}, "on_each_pair's_order": {"agree": 13, "disagree": 0, "too_close_to_tell": 2}, "mean_difference": -16.3, "mean_absolute_difference_as_percent_of_the_mean_size": 1.5, "mean_absolute_difference_in_changes_between_members_as_percent_of_their_mean_size": 5.5}}}]}